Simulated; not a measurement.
{"formula": "ScB12C2", "space_group": "Imma", "property": "orbital make-up of the electronic states", "method": {"name": "r²SCAN, with Löwdin's projections of the states", "program": "our DFT code", "known_error": "In our tests on 61 crystals, our DFT code and VASP agreed within 0.05 eV on a centre and 1 point on a share nine times in ten, but another choice of orbitals often changes a share by 10 to 60% of itself, and typically moves a centre by 0.1 eV, or by 0.3 for an early metal's d and 0.7 for a metal's p."}, "notes": ["Our DFT code projects the states on free atoms' orbitals, made orthogonal by Löwdin's method, and our own script averages over energy, so counts and shares are approximate.", "A shell's centre is the mean energy of the middle 80% of its filled states, over all its element's atoms, and its marks are the means around their 10% and 90% points. Its count includes its share of the bonds, so a formally empty shell has one too.", "Energies are from the Fermi level, and states are counted down to −17 eV. A shell may have gaps between its marks, so its centre is a mean and needn't be a level. Weight in a distant band can pull a mark far out, and the centre too.", "Densities of states are of both spins, and are converged to about 5%, except beside narrow peaks and in dips. Those at the Fermi level are averaged over about 0.1 eV, so beside a steep edge they take in its tail.", "The rest of the states lies in shells that aren't named, such as most elements' outer s, or in no orbital, as between the atoms. Most metals' empty p shells aren't projected on, so their neighbours' counts and shares take in part of that weight.", "The d shell of Sc is wide enough to take in part of the neighbours' states, so its weight in the filled states and at the Fermi level can be too high."], "caution": "The crystal's structure or ground state is in some doubt; see the notes after the results.", "structure": {"cell": {"a": 5.579, "b": 9.894, "c": 7.922}, "sites": [["Sc", "4e", 0, 0.25, 0.1494], ["B", "8h", 0, 0.0966, 0.6787], ["B", "8h", 0, 0.1672, 0.4732], ["B", "16j", 0.1632, 0.0608, 0.3396], ["B", "16j", 0.2388, 0.0858, 0.948], ["C", "8h", 0, 0.1632, 0.869]], "relaxed_in": "r²SCAN", "starting_structure": "a guess, made by putting other elements into another crystal's structure, and relaxing or resizing it with learned potentials"}, "values": {"filled_shells": {"Sc 3d": {"electrons_per_atom": 1.8, "centre_eV": -4.12, "lower_mark_eV": -10.5, "upper_mark_eV": -0.3}, "B 2p": {"electrons_per_atom": 2.3, "centre_eV": -7.15, "lower_mark_eV": null, "upper_mark_eV": -3.3}, "C 2p": {"electrons_per_atom": 3.2, "centre_eV": -6.16, "lower_mark_eV": -10.9, "upper_mark_eV": -3.4}}, "states_at_the_fermi_level_per_eV_per_atom": 0.066, "mean_states_per_eV_per_atom_in_ranges_from_the_fermi_level": {"−1.5 to 0 eV": 0.044, "−0.3 to 0 eV": 0.052, "0 to 0.3 eV": 0.12, "0 to 1.5 eV": 0.19}, "shares_at_the_fermi_level_percent": {"Sc 3d": 61, "B 2p": 31, "C 2p": 3, "the rest": 5}, "states_at_the_fermi_level_per_eV_per_atom_of_its_element": {"Sc 3d": 0.6, "B 2p": 0.026, "C 2p": 0.014}}, "ground_state": {"method": "r²SCAN", "program": "our DFT code", "energy_above_hull_meV_per_atom": 5, "magnetic_order": "antiferromagnetic"}, "notes_on_the_results": {"notes": ["Part of B 2p lies far down, among the s bands, which pull its lower mark down to −13.4 eV, so that isn't given as a value.", "Within 1.5 eV of the Fermi level the density of states, per eV and atom and averaged over about 0.1 eV, is highest (0.33) at +1.30 eV. Unaveraged, it is under 0.002, as in a gap or a very light band, from about −2.39 to −1.49 eV.", "The remaining notes are on the crystal's structure and ground state.", "DFT often gives a metal weak moments that the real one lacks, so this one's may not be real.", "The ground state's Fermi level lies about 1.5 eV above a gap of about 0.8 eV, with 4 electrons between them for every 60 atoms."]}, "run_times": {"this_property": ["Our DFT code, r²SCAN single point with density of states (60 atoms, 140 k-points, 756-point k-mesh for the density of states, spin-polarised): 12 min on 16 vCPUs (AMD EPYC)."]}}